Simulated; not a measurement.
{"film": "amorphous In–Zn oxide (In:Zn = 1:5)", "defect": "an added N₂ molecule", "series": "N₂ molecules in amorphous In–Zn oxide (In:Zn = 1:5), from site to site", "method": "Plane-wave PAW DFT in our DFT code, at the one k-point (¼, ¼, ¼) and at the film's own fixed lattice. r²SCAN found the structures, with the middle of a smooth cutoff at 330 eV in the searches and then at 540 eV. HSE06, DD-PBE0 and HISS are single points at those structures, at 510 eV. DD-PBE0 has 1/ε∞ = 0.253 of exact exchange, by the film's calculated ε∞, and HISS is a double range-separated hybrid. An even number of electrons was relaxed without spin, and then tested for a lower magnetic state in r²SCAN, but not in the hybrids. \"HSE06, relaxed\" is no single point, but has each structure converged again in HSE06. At each charge DFT relaxed starting structures about the site. Where a first round of those gave a form of the wanted sort, with an even number of electrons, a learned potential proposed more. The lowest form of that sort was taken, which needn't be the lowest in the cell. Where hops were searched, it then settled, step by step, into any lower minimum that it reaches with its charge kept, either over less than 0.2 eV or, if that minimum is no hop away, by a way no higher than its lowest hop. The film wasn't annealed about it. Only whole, neutral N₂ was searched. The first starts lay within about 3.5 Å of the chosen O, and were followed wherever they relaxed to. No dispersion correction was added, which would lower a molecule's energy in the film. Its turning and rattling are treated as harmonic vibrations, which is crude in a wide void. A formation energy counts from the free molecule at rest. The edges are from a 2×2×2 mesh through Γ. Electrons that spread over more than a quarter of the atoms are the band's, and give no value. Atoms' charges and spins, lengths and harmonic wavenumbers are r²SCAN's, the last with all but the defect's own atoms held. A free energy adds the ideal gases, those atoms' modes and an O₂'s spin states, less the chosen O's three modes for each O of the film that those atoms include or replace, and no other change in the film's vibrations or edges. To see whether the glass itself had relaxed, each of r²SCAN's forms was undone and relaxed, which can miss a gain. A form one hop away wasn't, and may include one. It's the end of a hop that was recorded, and others may end lower. In, Ga and Zn count as bonded to O, F or N within 2.65, 2.35 and 2.5 Å, and to Cl within 0.35 more. Two anions are bonded within 2.1 Å, or 2.3 with Cl. A metal's count of O leaves out an added O₂. Its bond to O is broken or made if it passes that length by 0.15 Å on both sides. Coordinates are in Å from the middle of the defect's anions, or from the O that has most of a lone hole, as are a form's distances to the chosen site and to other forms. The film's change leaves out any atom that is added or taken out, with its bonds.", "film's_making": "The film is modelled by 6 cubic, periodic and stoichiometric cells of 150 atoms, with no surface and no hydrogen of their own. A learned potential cooled each from a melt, at 30 K/ps from 1,900 to 700 K, at no pressure. Most compositions were cooled more slowly, but those like this one then tend to crystallise. 2 more of this film's cells were dropped for beginning to crystallise. r²SCAN relaxed the cells to zero pressure, though a cube keeps a shear stress of about 1 GPa, and aged them: it put a vacancy (neutral, and +2) or a proton at each O, or a hydride beside each metal atom, relaxed, undid that and relaxed again, and kept any form that was over 0.04 eV lower with no O–O or metal–metal bond. A wider search can still find lower ones. A sputtered or ALD film isn't made so, and its structure may differ.", "known_errors": "At 30 sites of ten such defects in three compositions, r²SCAN's search was repeated with up to twice the starts and other random shakes. Of their 55 forms, 51 kept their energy within 0.05 eV. The other four differed by 0.3 to 0.5 eV (20 to 35% of r²SCAN's mean gap), two each way, so a search can miss a lower form. In cells four times as large, relaxed again in r²SCAN at the lower cutoff and with no new search, 55 formation energies moved by 0.13 eV, and 39 levels by 0.12 (root mean squares; both about 9% of that gap). Those of charged added O, of two holes and of two trapped electrons moved by up to 0.5. At the same structures, 16 r²SCAN levels differed in VASP by 0.04 eV, and 47 formation energies by 0.08 (root mean squares; 3 and 6% of that gap).", "lab_check": "No energy or level of this defect in an amorphous film was compared with a measurement, so those and their trends with composition are unchecked.", "cell": {"atoms": "In12 Zn60 O78", "side_Å": 12.18, "film's_density_g/cm³": 5.92}, "site": "cell 5, site 116, an O that was chosen beside its cell's widest void", "cell's_gap_eV": {"r²SCAN": 1.04, "HSE06": 2.18, "DD-PBE0": 2.9, "HISS": 3.08, "HSE06, relaxed": 2.22}, "charges": [{"charge": "0", "starting_structures": "27", "it_is": "an N₂ molecule", "bonds": ["N–N at 1.102 Å"], "its_anions": [{"atom": "N", "its_metals_(and_how_many_O_each_has)": "Zn at 2.48 Å (4 O)", "Bader_charge_e": -0.14}, {"atom": "N", "its_metals_(and_how_many_O_each_has)": "none", "Bader_charge_e": 0.0}], "from_the_chosen_site_Å": 2.74, "film's_change": {"furthest_move": "Zn by 1.28 Å", "move_over_0.5_Å": "1 Zn and 1 O", "bonds_broken": "1 Zn–O", "bonds_made": "2 Zn–O"}, "atoms_within_3.5_Å_xyz": "N -0.38 -0.05 0.40; N 0.38 0.05 -0.40; Zn -0.43 2.43 0.41; O -0.33 2.16 -1.47; Zn 0.65 -2.22 1.26; O 1.51 1.89 1.08; O 1.61 -2.12 -0.51; O -1.18 -2.50 0.62; O -0.71 -0.93 -2.59; Zn 1.30 0.64 2.56; Zn -1.71 -2.03 -1.28; Zn 1.21 -1.42 -2.33; Zn -1.28 1.13 -2.74; Zn -3.15 0.39 0.60; O -2.33 2.11 0.88; O 0.60 -1.18 3.01; O -3.11 -0.68 -0.96", "its_own_atoms'_wavenumbers_cm⁻¹": [2296, 326, 292, 209, 179, 104], "formation_energy_eV": {"r²SCAN": 1.84, "HSE06": 2.29, "DD-PBE0": 2.26, "HISS": 2.15, "HSE06, relaxed": 2.28}, "to_add_for_a_free_energy_eV": {"against": "1 bar of N₂"}}], "note_on_the_runs": "A run of rough relaxations has up to four, with the time of all and the steps of the longest.", "run_times": ["rough r²SCAN relaxations of a search, in our DFT code, 8 runs (150 to 152 atoms): 91 to 1,169 s each on 4 vCPUs (AMD EPYC, Intel Xeon).", "relaxations with a learned potential, and not DFT (152 atoms): 7 s on one shared H100.", "r²SCAN relaxation and single point, in our DFT code, 2 runs (150 to 152 atoms): 143 to 628 s each on 8 vCPUs (AMD EPYC, Intel Xeon).", "single points in HSE06, DD-PBE0, HISS, with the search for lower states, in our DFT code (152 atoms): 38 s on one H100.", "HSE06 relaxation and single point, in our DFT code (152 atoms): 20 s on one H100.", "r²SCAN force constants by finite differences, in our DFT code, 2 runs (150 to 152 atoms): 179 to 296 s each on 8 vCPUs (AMD EPYC).", "the molecule N₂ in each method, with its modes, in our DFT code (2 atoms): 181 s on 8 vCPUs (AMD EPYC).", "rough r²SCAN relaxations of a search, in our DFT code (150 atoms): 45 s on 8 vCPUs (AMD EPYC).", "single points in HSE06, DD-PBE0, HISS, with the search for lower states, in our DFT code (150 atoms): 31 s on one H200.", "HSE06 relaxation and single point, in our DFT code (150 atoms): 16 s on one H200.", "single points in r²SCAN, HSE06, DD-PBE0, HISS, with the search for lower states, in our DFT code (150 atoms): 86 s on one H200.", "single points in HSE06, with the search for lower states, in our DFT code (150 atoms): 28 s on one H200."]}